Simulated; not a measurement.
{"series": "Diffusion of Li along grain boundaries of Cu (fcc)", "what_changes": "the boundary", "about": "These values are gathered from the members' own records, and the series may have further members that aren't given here. A pair of members is compared in the methods that have both. The methods disagree on it if two put it in opposite orders, each by more than any stated margin, and it's otherwise too close to tell if one is within that margin. Signs are counted likewise. A percentage is null where the mean size is within the margin. Agreement between methods doesn't show that they're right.", "quantities": [{"quantity": "activation energy in the easiest direction, in eV", "methods_and_checks": ["r²SCAN forms and saddles in the DFT code, from a learned potential's search, with the other methods as single points on those structures, scaled to their own lattices. They're at 0 K, with one defect in a small periodic cell. Each activation energy counts from the lowest state in its own cell, so a boundary that binds the mover can have a higher one than the crystal and still carry more. H, B, C, N and O were made to travel only as interstitials. This sort missed its lab check, of activation energies in metals. Differences between guests in one metal were off by 0.41 eV, or 148% of their measured size. Differences between metals' self-diffusion were off by 0.50 eV, or 54% of their measured size. Most guests' measurements are of the triple product, which includes segregation, and were compared with the route's top over the guest in the perfect crystal. The median of three of our higher-energy boundaries stood for a polycrystal. Each was taken in its easiest direction, though a real polycrystal needs the harder ones too."], "members": [{"member": "Σ3 (111)[1-10] symmetric tilt boundary", "r²SCAN": 1.85, "PBEsol": 1.96, "RPBE": 1.58}, {"member": "Σ11 (113)[1-10] symmetric tilt boundary", "r²SCAN": 1.3, "PBEsol": 1.37, "RPBE": 1.09}, {"member": "Σ3 (112)[1-10] symmetric tilt boundary", "note": "For Li in place of Cu, with one Cu vacancy, at the boundary: in this narrow cell it can travel through its periodic image, by a closed row of displaced atoms or by leaving a part of itself behind, which is no lone defect's route. Such forms, and the hops whose proposed paths do so, were set aside. For Li as an interstitial, or on a site beside an interstitial Cu atom, at the boundary: at its highest point in either direction the two sides have sheared by 0.5 Å, which one defect couldn't do to a wide boundary, so that barrier may depend on the cell's width.", "r²SCAN": 1.24, "PBEsol": 1.36, "RPBE": 1.05}, {"member": "Σ5 (310)[001] symmetric tilt boundary", "r²SCAN": 1.0, "PBEsol": 0.94, "RPBE": 0.89}, {"member": "Σ5 (210)[001] symmetric tilt boundary", "r²SCAN": 0.9, "PBEsol": 0.86, "RPBE": 0.75}], "agreement": {"margin": 0.05, "all methods": {"on_each_member's_sign": {"agree": 5, "disagree": 0}, "on_each_pair's_order": {"agree": 9, "disagree": 0, "too_close_to_tell": 1}}, "PBEsol against r²SCAN": {"on_each_member's_sign": {"agree": 5, "disagree": 0}, "on_each_pair's_order": {"agree": 9, "disagree": 0, "too_close_to_tell": 1}, "mean_difference": 0.04, "mean_absolute_difference_as_percent_of_the_mean_size": 6.4, "mean_absolute_difference_in_changes_between_members_as_percent_of_their_mean_size": 23.2}, "RPBE against r²SCAN": {"on_each_member's_sign": {"agree": 5, "disagree": 0}, "on_each_pair's_order": {"agree": 9, "disagree": 0, "too_close_to_tell": 1}, "mean_difference": -0.186, "mean_absolute_difference_as_percent_of_the_mean_size": 14.8, "mean_absolute_difference_in_changes_between_members_as_percent_of_their_mean_size": 17.3}}}, {"quantity": "segregation energy of the lowest state, in eV (negative where it's bound)", "methods_and_checks": ["r²SCAN forms and saddles in the DFT code, from a learned potential's search, with the other methods as single points on those structures, scaled to their own lattices. They're at 0 K, with one defect in a small periodic cell. Each activation energy counts from the lowest state in its own cell, so a boundary that binds the mover can have a higher one than the crystal and still carry more. H, B, C, N and O were made to travel only as interstitials. This sort missed its lab check, of activation energies in metals. Differences between guests in one metal were off by 0.41 eV, or 148% of their measured size. Differences between metals' self-diffusion were off by 0.50 eV, or 54% of their measured size. Most guests' measurements are of the triple product, which includes segregation, and were compared with the route's top over the guest in the perfect crystal. The median of three of our higher-energy boundaries stood for a polycrystal. Each was taken in its easiest direction, though a real polycrystal needs the harder ones too."], "members": [{"member": "Σ3 (111)[1-10] symmetric tilt boundary", "r²SCAN": -0.01, "PBEsol": -0.01, "RPBE": -0.01}, {"member": "Σ11 (113)[1-10] symmetric tilt boundary", "r²SCAN": -0.07, "PBEsol": -0.07, "RPBE": -0.06}, {"member": "Σ3 (112)[1-10] symmetric tilt boundary", "note": "For Li in place of Cu, with one Cu vacancy, at the boundary: in this narrow cell it can travel through its periodic image, by a closed row of displaced atoms or by leaving a part of itself behind, which is no lone defect's route. Such forms, and the hops whose proposed paths do so, were set aside. For Li as an interstitial, or on a site beside an interstitial Cu atom, at the boundary: at its highest point in either direction the two sides have sheared by 0.5 Å, which one defect couldn't do to a wide boundary, so that barrier may depend on the cell's width.", "r²SCAN": -0.17, "PBEsol": -0.15, "RPBE": -0.15}, {"member": "Σ5 (310)[001] symmetric tilt boundary", "r²SCAN": -0.47, "PBEsol": -0.44, "RPBE": -0.4}, {"member": "Σ5 (210)[001] symmetric tilt boundary", "r²SCAN": -0.25, "PBEsol": -0.23, "RPBE": -0.22}], "agreement": {"margin": 0.05, "all methods": {"on_each_member's_sign": {"agree": 4, "disagree": 0, "too_close_to_tell": 1}, "on_each_pair's_order": {"agree": 9, "disagree": 0, "too_close_to_tell": 1}}, "PBEsol against r²SCAN": {"on_each_member's_sign": {"agree": 4, "disagree": 0, "too_close_to_tell": 1}, "on_each_pair's_order": {"agree": 10, "disagree": 0}, "mean_difference": 0.014, "mean_absolute_difference_as_percent_of_the_mean_size": 7.2, "mean_absolute_difference_in_changes_between_members_as_percent_of_their_mean_size": 7.3}, "RPBE against r²SCAN": {"on_each_member's_sign": {"agree": 4, "disagree": 0, "too_close_to_tell": 1}, "on_each_pair's_order": {"agree": 9, "disagree": 0, "too_close_to_tell": 1}, "mean_difference": 0.026, "mean_absolute_difference_as_percent_of_the_mean_size": 13.4, "mean_absolute_difference_in_changes_between_members_as_percent_of_their_mean_size": 14.5}}}, {"quantity": "activation energy in the easiest direction less the perfect crystal's, in eV", "methods_and_checks": ["r²SCAN forms and saddles in the DFT code, from a learned potential's search, with the other methods as single points on those structures, scaled to their own lattices. They're at 0 K, with one defect in a small periodic cell. Each activation energy counts from the lowest state in its own cell, so a boundary that binds the mover can have a higher one than the crystal and still carry more. H, B, C, N and O were made to travel only as interstitials. This sort missed its lab check, of activation energies in metals. Differences between guests in one metal were off by 0.41 eV, or 148% of their measured size. Differences between metals' self-diffusion were off by 0.50 eV, or 54% of their measured size. Most guests' measurements are of the triple product, which includes segregation, and were compared with the route's top over the guest in the perfect crystal. The median of three of our higher-energy boundaries stood for a polycrystal. Each was taken in its easiest direction, though a real polycrystal needs the harder ones too."], "members": [{"member": "Σ3 (111)[1-10] symmetric tilt boundary", "r²SCAN": -0.04, "PBEsol": -0.04, "RPBE": -0.05}, {"member": "Σ11 (113)[1-10] symmetric tilt boundary", "r²SCAN": -0.59, "PBEsol": -0.63, "RPBE": -0.53}, {"member": "Σ3 (112)[1-10] symmetric tilt boundary", "note": "For Li in place of Cu, with one Cu vacancy, at the boundary: in this narrow cell it can travel through its periodic image, by a closed row of displaced atoms or by leaving a part of itself behind, which is no lone defect's route. Such forms, and the hops whose proposed paths do so, were set aside. For Li as an interstitial, or on a site beside an interstitial Cu atom, at the boundary: at its highest point in either direction the two sides have sheared by 0.5 Å, which one defect couldn't do to a wide boundary, so that barrier may depend on the cell's width.", "r²SCAN": -0.65, "PBEsol": -0.64, "RPBE": -0.58}, {"member": "Σ5 (310)[001] symmetric tilt boundary", "r²SCAN": -0.88, "PBEsol": -1.06, "RPBE": -0.74}, {"member": "Σ5 (210)[001] symmetric tilt boundary", "r²SCAN": -0.99, "PBEsol": -1.14, "RPBE": -0.88}], "agreement": {"margin": 0.05, "all methods": {"on_each_member's_sign": {"agree": 4, "disagree": 0, "too_close_to_tell": 1}, "on_each_pair's_order": {"agree": 9, "disagree": 0, "too_close_to_tell": 1}}, "PBEsol against r²SCAN": {"on_each_member's_sign": {"agree": 4, "disagree": 0, "too_close_to_tell": 1}, "on_each_pair's_order": {"agree": 9, "disagree": 0, "too_close_to_tell": 1}, "mean_difference": -0.072, "mean_absolute_difference_as_percent_of_the_mean_size": 12.1, "mean_absolute_difference_in_changes_between_members_as_percent_of_their_mean_size": 24.2}, "RPBE against r²SCAN": {"on_each_member's_sign": {"agree": 4, "disagree": 0, "too_close_to_tell": 1}, "on_each_pair's_order": {"agree": 9, "disagree": 0, "too_close_to_tell": 1}, "mean_difference": 0.074, "mean_absolute_difference_as_percent_of_the_mean_size": 12.4, "mean_absolute_difference_in_changes_between_members_as_percent_of_their_mean_size": 16.0}}}, {"quantity": "activation energy of that mover's dilute flux in the easiest direction less the perfect crystal's, in eV (with the segregation energy counted)", "methods_and_checks": ["r²SCAN forms and saddles in the DFT code, from a learned potential's search, with the other methods as single points on those structures, scaled to their own lattices. They're at 0 K, with one defect in a small periodic cell. Each activation energy counts from the lowest state in its own cell, so a boundary that binds the mover can have a higher one than the crystal and still carry more. H, B, C, N and O were made to travel only as interstitials. This sort missed its lab check, of activation energies in metals. Differences between guests in one metal were off by 0.41 eV, or 148% of their measured size. Differences between metals' self-diffusion were off by 0.50 eV, or 54% of their measured size. Most guests' measurements are of the triple product, which includes segregation, and were compared with the route's top over the guest in the perfect crystal. The median of three of our higher-energy boundaries stood for a polycrystal. Each was taken in its easiest direction, though a real polycrystal needs the harder ones too."], "members": [{"member": "Σ3 (111)[1-10] symmetric tilt boundary", "r²SCAN": -0.05, "PBEsol": -0.04, "RPBE": -0.05}, {"member": "Σ11 (113)[1-10] symmetric tilt boundary", "r²SCAN": -0.66, "PBEsol": -0.7, "RPBE": -0.59}, {"member": "Σ3 (112)[1-10] symmetric tilt boundary", "note": "For Li in place of Cu, with one Cu vacancy, at the boundary: in this narrow cell it can travel through its periodic image, by a closed row of displaced atoms or by leaving a part of itself behind, which is no lone defect's route. Such forms, and the hops whose proposed paths do so, were set aside. For Li as an interstitial, or on a site beside an interstitial Cu atom, at the boundary: at its highest point in either direction the two sides have sheared by 0.5 Å, which one defect couldn't do to a wide boundary, so that barrier may depend on the cell's width.", "r²SCAN": -0.82, "PBEsol": -0.79, "RPBE": -0.72}, {"member": "Σ5 (310)[001] symmetric tilt boundary", "r²SCAN": -1.35, "PBEsol": -1.49, "RPBE": -1.14}, {"member": "Σ5 (210)[001] symmetric tilt boundary", "r²SCAN": -1.23, "PBEsol": -1.36, "RPBE": -1.1}], "agreement": {"margin": 0.05, "all methods": {"on_each_member's_sign": {"agree": 4, "disagree": 0, "too_close_to_tell": 1}, "on_each_pair's_order": {"agree": 9, "disagree": 0, "too_close_to_tell": 1}}, "PBEsol against r²SCAN": {"on_each_member's_sign": {"agree": 4, "disagree": 0, "too_close_to_tell": 1}, "on_each_pair's_order": {"agree": 10, "disagree": 0}, "mean_difference": -0.054, "mean_absolute_difference_as_percent_of_the_mean_size": 8.5, "mean_absolute_difference_in_changes_between_members_as_percent_of_their_mean_size": 15.1}, "RPBE against r²SCAN": {"on_each_member's_sign": {"agree": 4, "disagree": 0, "too_close_to_tell": 1}, "on_each_pair's_order": {"agree": 9, "disagree": 0, "too_close_to_tell": 1}, "mean_difference": 0.102, "mean_absolute_difference_as_percent_of_the_mean_size": 12.4, "mean_absolute_difference_in_changes_between_members_as_percent_of_their_mean_size": 15.1}}}]}